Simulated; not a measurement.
{"property": "how strain changes a point defect's energies", "host": "β-Si3N4", "formula": "Si3N4", "defect": "Mg on a site of Si paired with an interstitial O", "symbol": "Mg_Si–O_i", "method": "Plane-wave PAW DFT, in a supercell of 168 sites with one k-point away from Γ, Gaussian smearing of 0.01 eV and no symmetry, at 0 K and without vibrations, dispersion or spin–orbit coupling. Each charge starts from its own lowest site, structure and spin, which a search of many sites, rebonded shapes and random moves had found in r²SCAN and HSE06, without strain and with an older build. HSE06 relaxed the atoms to 0.005 eV/Å without strain, and to 0.01 at each strain of the series. DD-r²SCAN and r²SCAN each moved the atoms again, without strain. Each method has its own lattice and elastic constants, and its cutoff's middle is 510 eV in HSE06, 570 eV in DD-r²SCAN and 570 eV in r²SCAN. DD-r²SCAN is a dielectric-dependent global hybrid on r²SCAN, whose 24.8% of exact exchange is the inverse of r²SCAN's optical permittivity. Each relaxed cell was searched for lower electronic states, with an open shell's net spin held. A strained one starts from the unstrained structure and magnetic order, so another form may come lower under strain. Dipoles come from the stress less the perfect supercell's, averaged over the defect's own symmetry. Charged formation energies have Kumagai and Oba's correction, with r²SCAN's static permittivity and its slope in the strain. Their dipoles take the band edge's own slope, in place of the program's estimated offset.", "known_error": "Against measurements, and as a share of their mean size, HSE06 missed the volumes of 12 dopants in Si, Ge, GaAs and diamond by 20% on average, the pressure shifts of 16 levels in Si, Ge, GaAs and InP by 19%, and the traceless dipoles of 6 defects in Si and diamond by 26%, with every clear sign right. Most of those levels' shifts are largely the band's own. No other host was checked, and so no oxide or nitride.", "definitions": "Strain and stress are positive in tension. The conventional cell's a lies along x and its b in the plane of x and y, and tensors are listed as xx, yy, zz, yz, xz and xy. The elastic dipole is minus the formation energy's slope in the strain, with the atoms' chemical potentials fixed. The relaxation volume is that energy's slope in the pressure, where 1 Å³ is 6.24 meV/GPa. It's the crystal's change of volume at a fixed number of sites. An atom's listed neighbours are only its nearest, and may leave out bonds that are over about a tenth longer. A charged defect's values depend on where its electrons go, and have the Fermi level tied to the valence band's top unless they name the conduction band. Where a strain splits either edge, dipoles and slopes take its mean, while the series takes the highest valence state and the lowest conduction one. Under biaxial strain the crystal is a film on the named plane with a free face, and under uniaxial stress a bar along the named direction with free sides, both by linear elasticity. Slopes are for the printed orientation under each equivalent plane or direction. The series takes at each sign the one that lowers the energy most, as if the defect could turn. Each charge is oriented and turned by itself, so the difference of two charges' printed slopes needn't be a level's. The values hold only for the printed form and its copies under the host's symmetry. Any form on an unlike site or along an unlike bond wasn't strained, though it can lie close in energy and have slopes of the other sign.", "notes": ["By the search it can also take the charge -4, 0 and +1, at which it wasn't strained.", "All the methods share a supercell and k-point that needn't have the host's symmetry. Where an unpaired electron has nearly equal orbitals to choose from, that can pick one or turn the dipole.", "In HSE06 a first series tipped the charge -2 into a form that is 0.04 eV lower even without strain, and all its values are for that form."], "host_crystal": {"space_group": "P6_3/m", "a_b_c_Å": {"HSE06": [7.598, 7.598, 2.903], "DD-r²SCAN": [7.566, 7.566, 2.892], "r²SCAN": [7.605, 7.605, 2.906]}, "volume_per_atom_Å3": {"HSE06": 10.36, "DD-r²SCAN": 10.24, "r²SCAN": 10.4}, "bulk_modulus_GPa": {"HSE06": 257, "DD-r²SCAN": 269, "r²SCAN": 254}, "elastic_constants_in_HSE06_GPa": {"C11": 439, "C12": 199, "C13": 116, "C33": 571, "C44": 109, "C66": 120}, "band_gap_eV": {"HSE06": 5.78, "DD-r²SCAN": 7.01, "r²SCAN": 4.99}, "gap_under_pressure_meV_per_GPa": {"HSE06": 13.8, "DD-r²SCAN": 14.1, "r²SCAN": 14.4}, "dipole_to_add_per_unit_charge_for_the_conduction_band_in_HSE06_eV": [-4.3, -4.3, 21.1, 0.0, 0.0, 0.0]}, "states": [{"charge": -1, "net_spin_μB": 1, "structure_in_HSE06": {"point_group_within_0.04_Å": "m", "in_words": "One Mg has 3 N at 1.90 to 1.92 Å, 1 N at 2.21 Å and 1 O at 2.25 Å, and lies 0.31 Å from a site of Si, which in the perfect crystal has 4 neighbours at a mean 1.73 Å. One O lies between the sites, with 1 N at 1.33 Å. The largest moments, in μB, are 0.56 on O and 0.25 on N.", "nearest_atoms_Å": ["Mg 1.12 -0.10 0.00", "O -1.12 0.09 0.00", "N -0.80 -1.20 0.00", "N 2.43 -1.48 0.00", "N 0.93 0.81 -1.68", "N 0.93 0.81 1.68"]}, "Bader_charges_and_volumes_in_HSE06": "Mg +1.70 e and 4.6 Å³; O -0.49 e and 12.4 Å³; the perfect host's N -2.39 e and 15.7 Å³; the perfect host's Si +3.19 e and 3.2 Å³", "elastic_dipole_eV": {"HSE06": [16.8, 18.6, 24.1, 0.0, 0.0, -1.8], "DD-r²SCAN": [17.4, 18.6, 24.5, 0.0, 0.0, -1.9], "r²SCAN": [16.1, 18.3, 23.2, 0.0, 0.0, -1.5]}, "relaxation_volume_Å3": {"HSE06": 12.3, "DD-r²SCAN": 11.9, "r²SCAN": 12.0}, "relaxation_volume_with_the_Fermi_level_at_the_conduction_band_Å3": {"HSE06": 10.1, "DD-r²SCAN": 9.7, "r²SCAN": 9.7}, "slopes_of_the_formation_energy": {"meV_per_%_of_biaxial_strain": {"(0 0 1)": {"HSE06": -255, "DD-r²SCAN": -262, "r²SCAN": -251}}, "meV_per_%_of_strain_under_uniaxial_stress": {"[1 0 0]": {"HSE06": -61, "DD-r²SCAN": -67, "r²SCAN": -57}, "[1 1 0]": {"HSE06": -58, "DD-r²SCAN": -56, "r²SCAN": -62}, "[0 1 0]": {"HSE06": -102, "DD-r²SCAN": -103, "r²SCAN": -99}}}}, {"charge": -2, "net_spin_μB": 0, "structure_in_HSE06": {"point_group_within_0.1_Å": "m", "in_words": "One Mg has 4 N at 1.93 to 2.04 Å, and lies on a site of Si, which in the perfect crystal has 4 neighbours at a mean 1.73 Å. One O lies between the sites, with 1 N at 1.47 Å and 1 Si at 1.93 Å. The host's other largest moves are N by 0.39 Å.", "nearest_atoms_Å": ["Mg 1.27 -0.12 0.00", "O -1.27 0.12 0.00", "N -0.51 -1.13 0.00", "Si -3.09 -0.51 0.00", "N 1.29 0.86 -1.66", "N 1.29 0.86 1.66", "N 2.77 -1.37 -0.01"]}, "Bader_charges_and_volumes_in_HSE06": "Mg +1.70 e and 4.7 Å³; O -0.91 e and 13.1 Å³", "elastic_dipole_eV": {"HSE06": [8.3, 19.3, 27.2, 0.0, 0.0, -4.0], "DD-r²SCAN": [8.2, 19.8, 27.8, 0.0, 0.0, -3.8], "r²SCAN": [8.2, 19.3, 26.8, 0.0, 0.0, -3.6]}, "relaxation_volume_Å3": {"HSE06": 11.2, "DD-r²SCAN": 10.9, "r²SCAN": 11.2}, "relaxation_volume_with_the_Fermi_level_at_the_conduction_band_Å3": {"HSE06": 6.8, "DD-r²SCAN": 6.4, "r²SCAN": 6.6}, "slopes_of_the_formation_energy": {"meV_per_%_of_biaxial_strain": {"(0 0 1)": {"HSE06": -165, "DD-r²SCAN": -168, "r²SCAN": -169}}, "meV_per_%_of_strain_under_uniaxial_stress": {"[1 0 0]": {"HSE06": 30, "DD-r²SCAN": 34, "r²SCAN": 30}, "[1 1 0]": {"HSE06": -38, "DD-r²SCAN": -42, "r²SCAN": -43}, "[0 1 0]": {"HSE06": -135, "DD-r²SCAN": -137, "r²SCAN": -133}}}}], "levels": [{"transition": "(-1/-2)", "above_the_valence_band_eV": {"HSE06": 1.69, "DD-r²SCAN": 2.27, "r²SCAN": 1.12}, "growth_of_its_distance_from_the_valence_band_meV_per_GPa": {"HSE06": -7, "DD-r²SCAN": -7, "r²SCAN": -5}, "growth_of_its_distance_from_the_conduction_band_meV_per_GPa": {"HSE06": 21, "DD-r²SCAN": 21, "r²SCAN": 19}}], "agreement_of_the_methods": "Each of the defect's volumes and slopes has 3 methods. Of the 14 that aren't close to zero, they agree on every sign, and their range is a median 5% of the largest size. They agree on the order of the charges' volumes.", "series_in_HSE06": {"hydrostatic_pressure": {"volume_change_%": [-1.5, 0.0, 1.5], "pressure_GPa": [3.96, 0.0, -3.74], "band_gap_eV": [5.837, 5.784, 5.731], "charge_-1": {"change_in_formation_energy_meV": [294, 0, -296], "mean_distance_from_Mg_to_its_3_nearest_N_Å": [1.902, 1.913, 1.924], "mean_distance_from_O_to_its_1_nearest_N_Å": [1.334, 1.333, 1.331]}, "charge_-2": {"change_in_formation_energy_meV": [268, 0, -272], "mean_distance_from_Mg_to_its_4_nearest_N_Å": [1.95, 1.964, 1.978], "mean_distance_from_O_to_its_1_nearest_N_Å": [1.466, 1.466, 1.467]}, "(-1/-2)_above_the_valence_band_eV": [1.666, 1.691, 1.715]}, "biaxial_strain_on_(0 0 1)": {"strain_%": [-2.0, -1.0, 0.0, 1.0, 2.0], "stress_GPa": [-12.24, -6.02, 0.0, 5.8, 11.34], "volume_change_per_unit_strain": 1.59, "band_gap_eV": [5.433, 5.61, 5.784, 5.918, 5.763], "rise_of_the_valence_top_beyond_its_mean_slope_meV": [2, 1, 0, 1, 4], "charge_-1": {"change_in_formation_energy_meV": [479, 248, 0, -263, -541], "mean_distance_from_Mg_to_its_3_nearest_N_Å": [1.893, 1.903, 1.913, 1.923, 1.933], "mean_distance_from_O_to_its_1_nearest_N_Å": [1.332, 1.332, 1.333, 1.333, 1.332]}, "charge_-2": {"change_in_formation_energy_meV": [302, 158, 0, -174, -366], "mean_distance_from_Mg_to_its_4_nearest_N_Å": [1.936, 1.95, 1.964, 1.979, 1.994], "mean_distance_from_O_to_its_1_nearest_N_Å": [1.464, 1.465, 1.466, 1.467, 1.468]}, "(-1/-2)_above_the_valence_band_eV": [1.514, 1.602, 1.691, 1.78, 1.866]}, "uniaxial_stress_along_[1 0 0]_unless_another_is_named": {"strain_%": [-1.0, 0.0, 1.0], "stress_GPa": [-3.38, 0.0, 3.43], "volume_change_per_unit_strain": 0.46, "band_gap_eV": [5.732, 5.784, 5.831], "charge_-1": {"direction": ["[1 1 0]", null, "[0 1 0]"], "change_in_formation_energy_meV": [50, 0, -105], "mean_distance_from_Mg_to_its_3_nearest_N_Å": [1.91, 1.913, 1.919], "mean_distance_from_O_to_its_1_nearest_N_Å": [1.333, 1.333, 1.333]}, "charge_-2": {"direction": ["[1 0 0]", null, "[0 1 0]"], "change_in_formation_energy_meV": [-38, 0, -139], "mean_distance_from_Mg_to_its_4_nearest_N_Å": [1.961, 1.964, 1.97], "mean_distance_from_O_to_its_1_nearest_N_Å": [1.466, 1.466, 1.466]}, "(-1/-2)_above_the_valence_band_eV": [1.603, 1.691, 1.657]}}, "run_times": ["HSE06 relaxation and search for lower states of the perfect supercell, in the DFT code (168 atoms): 25 s on one H200.", "HSE06 relaxation and search for lower states, in the DFT code, 3 runs (169 atoms): 26 to 30 s each on one H100.", "HSE06 relaxations and searches for lower states under strain of the perfect supercell, in the DFT code, 4 runs (168 atoms): 36 to 72 s each on one H200.", "HSE06 relaxations and searches for lower states under strain of the perfect supercell, in the DFT code (168 atoms): 38 s on one H100.", "HSE06 relaxations and searches for lower states under strain, in the DFT code, 3 runs (169 atoms): 161 to 199 s each on one H100.", "DD-r²SCAN relaxation and search for lower states of the perfect supercell, in the DFT code (168 atoms): 33 s on one H100.", "DD-r²SCAN relaxation and search for lower states, in the DFT code, 2 runs (169 atoms): 36 to 37 s each on one H100.", "r²SCAN relaxation and search for lower states of the perfect supercell, in the DFT code (168 atoms): 95 s on 8 vCPUs (AMD EPYC).", "r²SCAN relaxation and search for lower states, in the DFT code, 2 runs (169 atoms): 152 to 274 s each on 8 vCPUs (AMD EPYC, AMD EPYC 9755)."]}